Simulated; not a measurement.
{"film": "amorphous In–Ga–Zn oxide (In:Ga:Zn = 2:2:1)", "defect": "an added N₂ molecule", "series": "N₂ molecules in amorphous In–Ga–Zn oxide (In:Ga:Zn = 2:2:1), from site to site", "method": "Plane-wave PAW DFT in our DFT code, at the one k-point (¼, ¼, ¼) and at the film's own fixed lattice. r²SCAN found the structures, with the middle of a smooth cutoff at 330 eV in the searches and then at 540 eV. HSE06, DD-PBE0 and HISS are single points at those structures, at 510 eV. DD-PBE0 has 1/ε∞ = 0.278 of exact exchange, by the film's calculated ε∞, and HISS is a double range-separated hybrid. An even number of electrons was relaxed without spin, and then tested for a lower magnetic state in r²SCAN, but not in the hybrids. \"HSE06, relaxed\" is no single point, but has each structure converged again in HSE06. At each charge DFT relaxed starting structures about the site. Where a first round of those gave a form of the wanted sort, with an even number of electrons, a learned potential proposed more. The lowest form of that sort was taken, which needn't be the lowest in the cell. Where hops were searched, it then settled, step by step, into any lower minimum that it reaches with its charge kept, either over less than 0.2 eV or, if that minimum is no hop away, by a way no higher than its lowest hop. The film wasn't annealed about it. Only whole, neutral N₂ was searched. The first starts lay within about 3.5 Å of the chosen O, and were followed wherever they relaxed to. No dispersion correction was added, which would lower a molecule's energy in the film. Its turning and rattling are treated as harmonic vibrations, which is crude in a wide void. A hop moves the defect by over 1.5 Å, or changes which anions are bonded to each other. It keeps its charge all the way, and in r²SCAN has a barrier back of at least 0.15 eV. Ways on which the charge leaves for a band weren't aimed at, and don't count. A hop may only cross the void that it's in, and leaving that can take several times as much, so the lowest doesn't show how mobile it is. It starts beside its cell's widest void, so the barriers to leaving that are probably higher than those between narrower places. A hop's barrier is r²SCAN's highest saddle over the start, with no zero-point energy or correction for images. Where it has several, those within 0.1 eV of that one were tested too, and some lower ones, as where its prefactor is large. Its rate adds the waiting time over any of them that lengthens the wait by a quarter or more in some method. An untested one may still be the slowest. A rate is along that one way, and counts no time in any minimum but the start. A hop's end may fall further. A single hop may be undone, so these aren't the activation energies of diffusion. Climbing-image nudged elastic bands (NEBs) ran towards the likeliest neighbouring minima. A saddle was sought at each hump, and any that converged was relaxed down both sides, until saddles, or NEBs with no hump, joined the two ends, or a few rounds had run. The lowest hops found are given, with each sort of end in turn. Rates are from harmonic transition-state theory with quantum modes and no thermal expansion, times Skodje and Truhlar's tunnelling factor for a parabolic barrier. A prefactor is one saddle's rate divided by exp(−barrier/kT), so it includes the zero-point energy, which the barrier leaves out. Every method's rate has r²SCAN's prefactor, in which any other mode within 15 cm⁻¹ of zero counts as 15. The modes are the whole cell's, at the lower cutoff. Structures and charges are r²SCAN's. A way that was still unjoined after a few rounds of NEBs was dropped, unless those put it under every joined hop, in which case more were run. In, Ga and Zn count as bonded to O, F or N within 2.65, 2.35 and 2.5 Å, and to Cl within 0.35 more. Two anions are bonded within 2.1 Å, or 2.3 with Cl. A metal's count of O leaves out an added O₂. Its bond to O is broken or made if it passes that length by 0.15 Å on both sides.", "film's_making": "The film is modelled by 8 cubic, periodic and stoichiometric cells of 168 atoms, with no surface and no hydrogen of their own. A learned potential cooled each from a melt, at 10 K/ps from 1,900 to 700 K, at no pressure. r²SCAN relaxed the cells to zero pressure, though a cube keeps a shear stress of about 1 GPa, and aged them: it put a vacancy (neutral, and +2) or a proton at each O, or a hydride beside each metal atom, relaxed, undid that and relaxed again, and kept any form that was over 0.04 eV lower with no O–O or metal–metal bond. A wider search can still find lower ones. A sputtered or ALD film isn't made so, and its structure may differ.", "known_errors": "At 14 sites of seven such defects in two compositions, r²SCAN's search was repeated with about twice the starts and paths. Two, of F and Cl in an O's place, found lower starts and hadn't ended. Of the others' 14 lowest barriers, eight stayed within 0.05 eV, and six fell, by 3 to 23%, so a lower hop is often missed. Converged again in cells four times as large, in r²SCAN at the lower cutoff, 13 barriers moved by 0.06 eV (root mean square; 4% of their mean), and one of them by about 20%. Another, which moves 26 atoms, didn't converge there. At the same structures, 94 r²SCAN barriers, none of them O₂'s, differed in VASP by 0.05 eV (root mean square; 4% of their mean), and the oxide ion's by 9%. Against the RPA at the same structures, 131 barriers of F, Cl, N₂ and the oxide ion differed by 8% in r²SCAN, 4% in HSE06, 5% in DD-PBE0 and 14% in HISS (root mean squares, over their mean of 1.3 eV). These defects' prefactors weren't tested, and nor was the harmonic approximation.", "lab_check": "We know of no measured barrier or rate that is surely this defect's, so these values are unchecked.", "cell": {"atoms": "In28 Ga28 Zn14 O98", "side_Å": 12.82, "film's_density_g/cm³": 5.88}, "site": "cell 5, site 74, an O that was chosen beside its cell's widest void", "charges": [{"charge": "0", "start": {"it_is": "an N₂ molecule", "bonds": ["N–N at 1.095 Å"], "its_anions": [{"atom": "N", "its_metals_(and_how_many_O_each_has)": "Zn at 2.42 Å (4 O)", "Bader_charge_e": -0.02}, {"atom": "N", "its_metals_(and_how_many_O_each_has)": "In at 2.53 Å (5 O)", "Bader_charge_e": -0.07}]}, "search": "50 relaxations at neighbouring places, 36 NEBs and 32 saddles, some of which may be the same", "hops": [{"hop": "N₂ moves to another place", "its_move_Å": 2.18, "saddles_on_the_way": 2, "film's_change": {"furthest_move": "N by 2.55 Å", "move_over_0.5_Å": "2 N, 5 O, 2 Ga, 2 Zn and 1 In", "bonds_broken": "4 In–O, 3 Ga–O and 2 Zn–O", "bonds_made": "2 In–O, 1 Ga–O and 2 Zn–O"}, "saddle": {"its_unstable_mode_moves_most": "O", "bonds": ["N–N at 1.095 Å"], "its_anions": [{"atom": "N", "its_metals_(and_how_many_O_each_has)": "none", "Bader_charge_e": -0.07}, {"atom": "N", "its_metals_(and_how_many_O_each_has)": "none", "Bader_charge_e": -0.05}], "moving_O's_metals": "Ga at 1.79 Å (4 O), Zn at 1.88 Å (4 O)", "atoms_within_3.5_Å_of_the_moving_O_xyz": "O 0.00 0.00 0.00; Ga -0.61 -1.13 -1.25; Zn -0.94 1.49 0.66; N 1.22 0.82 -2.18; In 2.78 0.45 0.00; O 2.43 -1.63 0.13; O 0.75 -1.61 -2.41; O 2.07 1.47 1.66; O -2.19 -0.38 -2.15; O -1.00 1.20 2.67; O -1.18 -2.85 -0.95; N 0.55 1.10 -3.00; O -2.80 1.72 -0.06; O -2.90 -1.05 1.21; O 0.07 3.28 0.69", "imaginary_wavenumber_cm⁻¹": 58}, "end": {"it_is": "an N₂ molecule", "bonds": ["N–N at 1.097 Å"], "its_anions": [{"atom": "N", "its_metals_(and_how_many_O_each_has)": "In at 2.65 Å (5 O)", "Bader_charge_e": -0.14}, {"atom": "N", "its_metals_(and_how_many_O_each_has)": "none", "Bader_charge_e": 0.03}]}, "end_over_the_start_eV": {"r²SCAN": 0.82, "HSE06": 0.86, "DD-PBE0": 0.88, "HISS": 0.94, "HSE06, relaxed": 0.85}, "barrier_eV": {"r²SCAN": 1.05, "HSE06": 1.13, "DD-PBE0": 1.15, "HISS": 1.24, "HSE06, relaxed": 1.13}, "barrier's_range_across_methods": {"eV": 0.18, "percent_of_their_mean": 16}, "zero-point_change_eV": 0.01, "rates": {"100 °C": {"prefactor_THz": 0.6, "log10_of_the_rate_per_second": {"r²SCAN": -2.5, "HSE06": -3.5, "DD-PBE0": -3.8, "HISS": -4.9, "HSE06, relaxed": -3.5}, "range_in_decades": 2.4}, "250 °C": {"prefactor_THz": 0.63, "log10_of_the_rate_per_second": {"r²SCAN": 1.6, "HSE06": 0.9, "DD-PBE0": 0.7, "HISS": -0.1, "HSE06, relaxed": 0.9}, "range_in_decades": 1.7}, "400 °C": {"prefactor_THz": 0.65, "log10_of_the_rate_per_second": {"r²SCAN": 3.9, "HSE06": 3.4, "DD-PBE0": 3.2, "HISS": 2.6, "HSE06, relaxed": 3.3}, "range_in_decades": 1.4}}}], "barriers_of_the_other_hops_that_were_found,_in_r²SCAN_at_the_lower_cutoff_eV": [1.99], "notes": ["While its hops were searched, it settled 0.80 eV under the first search's lowest form, in r²SCAN, and they start from there."]}], "note_on_the_runs": "A run of rough relaxations has up to four, with the time of all and the steps of the longest.", "run_times": ["rough r²SCAN relaxations of a search, in our DFT code, 13 runs (170 atoms): 616 to 2,299 s each on 4 vCPUs (AMD EPYC, AMD EPYC 9755, Intel Xeon).", "rough r²SCAN bands, with their saddles and descents, in our DFT code, 36 runs (170 atoms): 224 to 14,224 s each on 4 vCPUs (AMD EPYC, AMD EPYC 9755, Intel Xeon).", "r²SCAN saddle search and single point, in our DFT code (170 atoms): 574 s on 8 vCPUs (Intel Xeon).", "single points in HSE06, DD-PBE0, HISS, with the search for lower states, in our DFT code, 2 runs (170 atoms): 40 to 54 s each on one H100.", "HSE06 saddle search and single point, in our DFT code (170 atoms): 33 s on one H100.", "r²SCAN relaxation and single point, in our DFT code (170 atoms): 169 s on 8 vCPUs (AMD EPYC).", "HSE06 relaxation and single point, in our DFT code (170 atoms): 24 s on one H100.", "the whole cell's rough r²SCAN force constants, by finite differences, in our DFT code, 2 runs (170 atoms): 215 to 238 s each on one H100."]}